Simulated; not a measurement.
{"subject": "Diffusion of S along the coincidence interface of Cu(111) with N-terminated WC-type TaN(0001)", "series": ["Solutes and the host's own atoms diffusing along the coincidence interface of Cu(111) with N-terminated WC-type TaN(0001), in which the moving element changes", "Diffusion of S along interfaces of Cu (fcc), in which the liner or cap changes"], "method": "Plane-wave PAW r²SCAN, at a cutoff of 510 eV, with no spin–orbit coupling, zero-point energy, tunnelling or entropy. The periodic cell has 147 sites and one defect, 8.8 Å from its images. Its size is fixed, as are the atoms at its second interface, 14.0 Å away through the Cu and 9.9 Å on the other side. The perfect crystal's cell has 108 sites, and meshes that are about as dense. A learned potential proposed the defect's forms and the hops between them, some of several atoms at once, from 4.5 Å into the Cu, where heights are negative, to 1.0 Å beyond the interface. The guest wasn't tried on the sites of the TaN or inside that, where it may lie lower. An optimiser of ours then relaxed on r²SCAN's forces the forms that might be lowest, and the forms and saddles of the lowest routes, aiming at 0.03 eV/Å, on 6 k-points and with a Gaussian smearing of 0.25 eV. Those runs had no spin. Hops in which atoms pass from site to site in a ring round the cell were left out. Each relaxed hop was traced from end to end, in steps that move no atom by more than about 1 Å, so a short one may have no points but its ends and its top. No frequencies were calculated. Each energy is a single point on 35 k-points, with a search for lower electronic states, extrapolated from a smearing of 0.15 eV. There the program solves a few k-points and interpolates to the rest, and the search's trials take a coarser mesh. The other methods are such single points on r²SCAN's deciding structures, on 35 k-points, scaled to their own volume of Cu: PBEsol (480 eV, lengths × 0.9964) and RPBE (480 eV, lengths × 1.0269). Lengths, charges and moments are r²SCAN's. A route is a chain of hops that carries S on without end, at least partly along the named direction, and its migration barrier is its highest point over that defect's lowest form. A guest and its vacancy or extra atom travel together, within about half the cell's width, so routes on which they part are left out. Each activation energy counts from the lowest state in its own cell, so where the interface binds the mover it can have a higher one than the crystal and still carry more. An activation energy adds the cost of forming that defect from the lowest state of S in the same cell, with the host's atoms taken from or given to the perfect crystal.", "known_errors": "In random cases without a gap, a second search, twice as hard and on another potential, changed the easiest direction's value by 0.03 eV on average (2% of the mean value), and by over 0.1 eV in 4 of 32, and the other direction's by 0.02 eV on average (1% of the mean value), and by over 0.1 eV in 3 of 32. In tests, mostly of metals' grain boundaries, a new search in a cell of about twice the area changed the easiest direction's value by 0.15 eV on average (8% of the mean value), and by over 0.1 eV in 7 of 12, and the other direction's by 0.13 eV on average (6% of the mean value), and by over 0.1 eV in 3 of 11. One ordered boundary or interface at 0 K isn't a real one, which is more disordered and has many routes.", "lab_check": "This sort missed its lab check, of activation energies along wires' interfaces. Differences between liners or caps were off by 0.39 eV, or 128% of their measured size. Real liners and caps are often amorphous, and ours are crystals.", "clean_interface": {"method": "r²SCAN", "surface_cells_of_wire_and_partner": [4, 3], "angle_between_their_shortest_lattice_vectors_deg": 30.0, "wire_strain_percent": 0, "partner_principal_strains_percent": [-0.6, -0.6], "wire_thickness_A": 14.0, "partner_thickness_A": 9.9, "wire_atoms_in_a_full_layer": 12, "wire_atoms_added_at_the_interface": 0, "wires_outer_layers": [{"atoms": 12, "spacing_from_the_partners_first_layer_A": 1.65}], "pairs_across_the_interface": {"Cu-N": {"shortest_A": 1.88, "within_2.44_A": {"pairs_per_nm2": 31.6, "mean_A": 2.1}}, "Cu-Ta": {"shortest_A": 2.92, "within_3.62_A": {"pairs_per_nm2": 40.6, "mean_A": 3.34}}}, "work_of_parting_one_layer_within_the_wire_J_m2": 3.32, "found_by": "learned potentials' searches over translations and the number of the wire's atoms, with the lowest forms relaxed in r²SCAN. The orientation and termination were chosen, and the interface was kept sharp."}, "in_the_perfect_crystal": [{"defect": "S on a site", "searched": {"PET-MAD": {"starts": 5, "forms": 1}, "r²SCAN": {"forms": 1}}, "forms": [{"form": "A", "S": {"neighbours_A": {"Cu": [2.55, 2.55, 2.55, 2.56, 2.56, 2.56, 2.56, 2.56, 2.57, 2.57, 2.57, 2.57]}, "next_atom_beyond_those_A": 3.59, "Voronoi_volume_A3": 11.9, "from_the_nearest_Cu_site_A": 0.01, "Bader_charge_e": -0.75}, "over_the_lowest_form_eV": {"r²SCAN": 0.0}}], "lowest_form_over_the_lowest_state_of_S_here_eV": {"r²SCAN": 0.0, "PBEsol": 0.0, "RPBE": 0.0}}, {"defect": "S in place of Cu, with one Cu vacancy", "searched": {"PET-MAD": {"starts": 20, "forms": 5, "paths": 9}, "r²SCAN": {"forms": 1, "paths": 2}}, "forms": [{"form": "A", "S": {"neighbours_A": {"Cu": [2.4, 2.4, 2.41, 2.41, 2.55, 2.58, 2.7, 2.71, 2.72, 2.72, 2.81]}, "next_atom_beyond_those_A": 3.39, "Voronoi_volume_A3": 13.1, "from_the_nearest_Cu_site_A": 0.29, "Bader_charge_e": -0.74}, "emptiest_Cu_site_before_it_was_emptied": {"neighbours_A": {"Cu": [2.53, 2.53, 2.53, 2.53, 2.53, 2.53, 2.53, 2.53, 2.53, 2.53, 2.53, 2.53]}, "next_atom_beyond_those_A": 3.58, "Voronoi_volume_A3": 11.4}, "nearest_atom_to_that_site_now_A": 2.24, "S_to_that_A": 2.24, "over_the_lowest_form_eV": {"r²SCAN": 0.0}}], "lowest_form_over_the_lowest_state_of_S_here_eV": {"r²SCAN": 0.73, "PBEsol": 0.87, "RPBE": 0.64}, "main_hops": [{"hop": 1, "between_forms": ["A", "A"], "atoms_that_move_A": [["S", 1.96]], "S_at_the_top": {"neighbours_A": {"Cu": [2.25, 2.26, 2.29, 2.29]}, "next_atom_beyond_those_A": 2.73, "Voronoi_volume_A3": 14.4, "Bader_charge_e": -0.71}, "top_over_its_two_ends_eV": {"r²SCAN": [0.2, 0.2]}, "top_over_the_lowest_form_eV": {"r²SCAN": 0.2}}, {"hop": 2, "between_forms": ["A", "A"], "atoms_that_move_A": [["Cu", 2.5]], "Cu_at_the_top": {"neighbours_A": {"S": [2.25], "Cu": [2.34, 2.36, 2.36, 2.74, 2.75, 2.75, 2.76]}, "next_atom_beyond_those_A": 3.29, "Voronoi_volume_A3": 14.5, "Bader_charge_e": 0.2}, "top_over_its_two_ends_eV": {"r²SCAN": [0.74, 0.74]}, "top_over_the_lowest_form_eV": {"r²SCAN": 0.74}}], "lowest_route_in_any_direction": {"hops_in_a_repeat": 4, "repeat_A": 2.53, "highest_hop": 2, "migration_barrier_eV": {"r²SCAN": 0.74, "PBEsol": 0.74, "RPBE": 0.64}}}, {"defect": "S as an interstitial, or on a site beside an interstitial Cu atom", "not_calculated": "The learned potential put this defect's forms, and any routes that it found, over 1 eV above another's."}], "at_the_interface": [{"defect": "S on a site", "searched": {"PET-MAD": {"starts": 20, "forms": 4}, "r²SCAN": {"forms": 3}}, "forms": [{"form": "A", "S": {"height_A": -0.85, "neighbours_A": {"N": [1.73]}, "next_atom_beyond_those_A": 2.49, "Voronoi_volume_A3": 10.7, "from_the_nearest_Cu_site_A": 0.13, "Bader_charge_e": -0.15}, "over_the_lowest_form_eV": {"r²SCAN": 0.0}}], "lowest_form_over_the_lowest_state_of_S_here_eV": {"r²SCAN": 0.0, "PBEsol": 0.0, "RPBE": 0.11}}, {"defect": "S in place of Cu, with one Cu vacancy", "searched": {"PET-MAD": {"starts": 96, "forms": 59, "paths": 203}, "r²SCAN": {"forms": 11, "paths": 6, "further_tops_looked_at": 14}}, "forms": [{"form": "A", "S": {"height_A": -2.77, "neighbours_A": {"Cu": [2.28, 2.38, 2.41, 2.55, 2.57, 2.57, 2.58, 2.66, 2.69, 2.72, 2.73]}, "next_atom_beyond_those_A": 3.42, "Voronoi_volume_A3": 12.6, "from_the_nearest_Cu_site_A": 0.19, "Bader_charge_e": -0.75}, "emptiest_Cu_site_before_it_was_emptied": {"height_A": -0.77, "neighbours_A": {"N": [2.13, 2.14]}, "next_atom_beyond_those_A": 2.48, "Voronoi_volume_A3": 10.9}, "nearest_atom_to_that_site_now_A": 2.17, "S_to_that_A": 2.43, "over_the_lowest_form_eV": {"r²SCAN": 0.0}}, {"form": "B", "S": {"height_A": -2.86, "neighbours_A": {"Cu": [2.26, 2.44, 2.46, 2.53, 2.53, 2.58, 2.59, 2.59, 2.62, 2.69, 2.71]}, "next_atom_beyond_those_A": 3.54, "Voronoi_volume_A3": 12.3, "from_the_nearest_Cu_site_A": 0.13, "Bader_charge_e": -0.75}, "emptiest_Cu_site_before_it_was_emptied": {"height_A": -0.77, "neighbours_A": {"N": [2.13, 2.14]}, "next_atom_beyond_those_A": 2.48, "Voronoi_volume_A3": 10.9}, "nearest_atom_to_that_site_now_A": 2.16, "S_to_that_A": 2.46, "over_the_lowest_form_eV": {"r²SCAN": 0.04}}, {"form": "C", "S": {"height_A": -0.88, "neighbours_A": {"N": [1.73]}, "next_atom_beyond_those_A": 2.45, "Voronoi_volume_A3": 11.5, "from_the_nearest_Cu_site_A": 0.13, "Bader_charge_e": -0.15}, "emptiest_Cu_site_before_it_was_emptied": {"height_A": -0.77, "neighbours_A": {"N": [2.13, 2.14]}, "next_atom_beyond_those_A": 2.48, "Voronoi_volume_A3": 10.9}, "nearest_atom_to_that_site_now_A": 2.16, "S_to_that_A": 2.39, "over_the_lowest_form_eV": {"r²SCAN": 0.09}}, {"form": "D", "S": {"height_A": -0.88, "neighbours_A": {"N": [1.74]}, "next_atom_beyond_those_A": 2.39, "Voronoi_volume_A3": 11.3, "from_the_nearest_Cu_site_A": 0.1, "Bader_charge_e": -0.16}, "emptiest_Cu_site_before_it_was_emptied": {"height_A": -0.77, "neighbours_A": {"N": [2.13, 2.14]}, "next_atom_beyond_those_A": 2.48, "Voronoi_volume_A3": 10.9}, "nearest_atom_to_that_site_now_A": 2.16, "S_to_that_A": 2.56, "over_the_lowest_form_eV": {"r²SCAN": 0.12}}, {"form": "E", "S": {"height_A": -1.43, "neighbours_A": {"Cu": [2.16, 2.22, 2.31, 2.34, 2.37, 2.66], "N": [2.59]}, "next_atom_beyond_those_A": 2.89, "Voronoi_volume_A3": 12.4, "from_the_nearest_Cu_site_A": 0.82, "Bader_charge_e": -0.62}, "emptiest_Cu_site_before_it_was_emptied": {"height_A": -0.77, "neighbours_A": {"N": [2.13, 2.14]}, "next_atom_beyond_those_A": 2.48, "Voronoi_volume_A3": 10.9}, "nearest_atom_to_that_site_now_A": 2.17, "S_to_that_A": 2.17, "over_the_lowest_form_eV": {"r²SCAN": 0.33}}, {"form": "F", "S": {"height_A": -1.44, "neighbours_A": {"Cu": [2.14, 2.22, 2.32, 2.33, 2.34]}, "next_atom_beyond_those_A": 2.79, "Voronoi_volume_A3": 12.2, "from_the_nearest_Cu_site_A": 0.82, "Bader_charge_e": -0.64}, "emptiest_Cu_site_before_it_was_emptied": {"height_A": -0.98, "neighbours_A": {"N": [1.88], "Cu": [2.42, 2.42, 2.42, 2.48, 2.48, 2.48, 2.59, 2.59, 2.59]}, "next_atom_beyond_those_A": 3.41, "Voronoi_volume_A3": 10.5}, "nearest_atom_to_that_site_now_A": 1.88, "S_to_that_A": 2.17, "over_the_lowest_form_eV": {"r²SCAN": 0.74}}], "lowest_form_over_the_lowest_state_of_S_here_eV": {"r²SCAN": 0.04, "PBEsol": 0.26, "RPBE": 0.0}, "main_hops": [{"hop": 1, "between_forms": ["D", "F"], "atoms_that_move_A": [["S", 2.16]], "S_at_the_top": {"height_A": -1.48, "neighbours_A": {"Cu": [2.11, 2.21, 2.25, 2.32, 2.5, 2.62]}, "next_atom_beyond_those_A": 2.85, "Voronoi_volume_A3": 12.6, "Bader_charge_e": -0.64}, "top_over_its_two_ends_eV": {"r²SCAN": [0.63, 0.0]}, "top_over_the_lowest_form_eV": {"r²SCAN": 0.75}}, {"hop": 2, "between_forms": ["E", "F"], "atoms_that_move_A": [["Cu", 2.1]], "Cu_at_the_top": {"height_A": -0.67, "neighbours_A": {"N": [2.06, 2.3, 2.46], "S": [2.26], "Cu": [2.39, 2.52]}, "next_atom_beyond_those_A": 2.74, "Voronoi_volume_A3": 12.7, "Bader_charge_e": 0.56}, "top_over_its_two_ends_eV": {"r²SCAN": [0.55, 0.14]}, "top_over_the_lowest_form_eV": {"r²SCAN": 0.88}}], "lowest_route_along_[-101]": {"hops_in_a_repeat": 8, "repeat_A": {"[-101]": 5.06, "[1-21]": 0.0}, "highest_hop": 2, "migration_barrier_eV": {"r²SCAN": 0.88, "PBEsol": 0.89, "RPBE": 0.64}}, "lowest_route_along_[1-21]": {"hops_in_a_repeat": 8, "repeat_A": {"[-101]": 2.53, "[1-21]": 4.38}, "highest_hop": 2, "migration_barrier_eV": {"r²SCAN": 0.88, "PBEsol": 0.89, "RPBE": 0.64}}}, {"defect": "S as an interstitial, or on a site beside an interstitial Cu atom", "not_calculated": "The learned potential put this defect's forms, and any routes that it found, over 1 eV above another's."}], "result": {"in the perfect crystal": {"carried_in_r²SCAN_by": "S in place of Cu, with one Cu vacancy", "activation_energy_eV": {"r²SCAN": 1.47, "PBEsol": 1.61, "RPBE": 1.28}}, "along [-101]": {"carried_in_r²SCAN_by": "S in place of Cu, with one Cu vacancy", "activation_energy_eV": {"r²SCAN": 0.92, "PBEsol": 1.15, "RPBE": 0.64}}, "along [1-21]": {"carried_in_r²SCAN_by": "S in place of Cu, with one Cu vacancy", "activation_energy_eV": {"r²SCAN": 0.92, "PBEsol": 1.15, "RPBE": 0.64}}, "segregation_energy_eV_negative_if_bound": {"r²SCAN": -0.05, "PBEsol": -0.15, "RPBE": -0.12}, "easiest_top_over_the_lowest_state_in_the_perfect_crystal_eV": {"r²SCAN": 0.87, "PBEsol": 1.0, "RPBE": 0.53}, "easiest_direction_less_the_perfect_crystal_eV": {"r²SCAN": -0.55, "PBEsol": -0.46, "RPBE": -0.64}, "agreement": "The methods agree on the sign. In r²SCAN, PBEsol and RPBE the activation energy is lower along the interface. They span 0.18 eV, or 28% of the largest.", "with_the_segregation_energy_counted": {"about": "That difference plus the segregation energy is the change in the activation energy of the flux of S, while it's dilute and in equilibrium with the perfect crystal. A strongly bound one soon fills its sites, and then gains less.", "easiest_direction_less_the_perfect_crystal_eV": {"r²SCAN": -0.6, "PBEsol": -0.62, "RPBE": -0.75}, "agreement": "The methods agree on the sign. In r²SCAN, PBEsol and RPBE that flux has a lower activation energy along the interface. They span 0.15 eV, or 20% of the largest."}, "log10_rates": {"about": "The common logarithm of (kT/h) exp(−E/kT), per second, with that activation energy as E. The prefactor is assumed, and entropies and correlation are left out, so it may be off by a few powers of ten.", "at_100_C": {"easiest direction": {"r²SCAN": 0.5, "PBEsol": -2.6, "RPBE": 4.2, "spread": 6.8}, "perfect crystal": {"r²SCAN": -7.0, "PBEsol": -8.9, "RPBE": -4.4, "spread": 4.5}}, "at_400_C": {"easiest direction": {"r²SCAN": 6.3, "PBEsol": 4.5, "RPBE": 8.4, "spread": 3.9}, "perfect crystal": {"r²SCAN": 2.1, "PBEsol": 1.1, "RPBE": 3.6, "spread": 2.5}}}}, "structures": {"of": "S in place of Cu, with one Cu vacancy, at the interface, relaxed in r²SCAN", "cell_A": [[7.5849, 4.3791, 0.0], [-7.5849, 4.3791, 0.0], [0.0, 0.0, 23.9352]], "interface_at_z_A": 11.97, "symbols": "Ta Ta Ta N N N Ta Ta Ta N N N Ta Ta Ta N N N Cu Cu Cu Cu Cu Cu Cu Cu Cu Cu Cu Cu N N N Ta Ta Ta N N N Ta Ta Ta N N N N N N Ta Ta Ta N N N Ta Ta Ta N N N N N N Ta Ta Ta N N N Ta Ta Ta N N N Cu Cu Cu Cu Cu Cu Cu Cu Cu Cu Cu Cu Cu Cu Cu Cu Cu Cu Cu Cu Cu Cu Cu Cu Cu Cu Cu Cu Cu Cu Cu Cu Cu Cu Cu Cu Cu Cu Cu Cu Cu Cu Cu Cu Cu Cu Cu Cu Cu Cu Cu Cu Cu Cu Cu Cu Cu Cu Cu Cu Cu Cu Cu Cu Cu Cu Cu Cu Cu Cu S", "lowest_form_A": [[-1.68, 2.92, 19.83], [3.37, 0.01, 19.83], [0.84, 1.46, 19.83], [1.68, 2.92, 20.98], [1.68, 0.0, 21.09], [-0.84, 1.46, 21.1], [-4.21, 7.3, 19.83], [0.84, 4.39, 19.83], [-1.69, 5.84, 19.83], [-0.84, 7.3, 20.98], [-0.84, 4.38, 21.09], [-3.37, 5.84, 21.1], [0.85, 7.3, 19.83], [5.9, 4.39, 19.83], [3.37, 5.84, 19.83], [4.21, 7.3, 20.98], [4.21, 4.38, 21.09], [1.68, 5.84, 21.1], [1.68, 2.92, 22.86], [2.97, 0.68, 22.65], [0.45, 0.78, 22.65], [-0.9, 2.92, 22.65], [-0.84, 7.3, 22.86], [0.45, 5.06, 22.65], [-2.08, 5.16, 22.65], [-3.43, 7.3, 22.65], [4.21, 7.3, 22.86], [5.5, 5.06, 22.65], [2.98, 5.16, 22.65], [1.63, 7.3, 22.65], [1.69, 2.92, 12.85], [1.7, 0.0, 12.75], [-0.85, 1.43, 12.77], [-1.67, 2.92, 13.96], [3.36, 0.01, 14.02], [0.83, 1.46, 14.0], [1.68, 2.92, 15.5], [1.68, 0.0, 15.5], [-0.85, 1.46, 15.5], [3.37, 2.92, 16.92], [3.37, 0.0, 16.92], [0.84, 1.46, 16.92], [1.68, 2.92, 18.34], [1.68, 0.0, 18.34], [-0.84, 1.46, 18.34], [-0.84, 7.31, 12.88], [-0.86, 4.42, 12.76], [-3.37, 5.85, 12.77], [-4.22, 7.31, 14.02], [0.83, 4.38, 14.0], [-1.69, 5.84, 14.02], [-0.84, 7.3, 15.52], [-0.85, 4.38, 15.5], [-3.38, 5.84, 15.51], [0.84, 7.3, 16.92], [0.84, 4.38, 16.92], [-1.69, 5.84, 16.93], [-0.84, 7.3, 18.34], [-0.84, 4.38, 18.34], [-3.37, 5.84, 18.34], [4.22, 7.3, 12.86], [4.22, 4.38, 12.76], [1.69, 5.84, 12.76], [0.85, 7.3, 14.02], [5.89, 4.38, 14.02], [3.36, 5.84, 14.02], [4.21, 7.3, 15.5], [4.21, 4.38, 15.51], [1.68, 5.84, 15.5], [5.9, 7.3, 16.91], [5.9, 4.38, 16.92], [3.37, 5.84, 16.92], [4.21, 7.3, 18.34], [4.21, 4.38, 18.34], [1.68, 5.84, 18.34], [2.96, 2.17, 0.84], [4.23, 0.02, 0.84], [1.69, 0.0, 0.78], [0.4, 2.2, 0.84], [-0.83, 1.46, 2.91], [-2.09, 3.65, 2.89], [0.43, 3.66, 2.89], [1.69, 1.46, 2.89], [0.44, 0.73, 4.97], [-0.82, 2.92, 4.96], [1.71, 2.92, 4.97], [2.97, 0.73, 4.96], [1.72, 0.0, 7.01], [0.45, 2.18, 7.03], [3.0, 2.18, 7.03], [4.24, 0.0, 7.03], [1.77, 1.39, 9.09], [-0.82, 1.45, 9.17], [-2.06, 3.67, 9.07], [1.63, 2.95, 10.98], [3.0, 0.68, 11.21], [0.44, 0.78, 11.25], [-3.25, 2.93, 11.0], [0.43, 6.55, 0.84], [1.7, 4.4, 0.84], [-0.84, 4.38, 0.78], [-2.12, 6.57, 0.84], [-3.36, 5.84, 2.91], [-4.62, 8.03, 2.89], [-2.1, 8.04, 2.88], [-0.83, 5.83, 2.89], [-2.09, 5.11, 4.96], [-3.34, 7.3, 4.96], [-0.82, 7.3, 4.96], [0.45, 5.12, 4.97], [-0.83, 4.4, 6.97], [-2.07, 6.57, 7.04], [0.46, 6.59, 7.03], [1.72, 4.39, 7.05], [-2.08, 8.05, 9.09], [-0.8, 5.83, 9.09], [-3.31, 5.84, 9.17], [-4.53, 8.05, 9.09], [-0.83, 7.3, 11.0], [0.44, 5.07, 11.25], [-2.04, 5.13, 11.25], [-3.43, 7.3, 11.22], [5.49, 6.55, 0.84], [6.76, 4.4, 0.84], [4.22, 4.38, 0.78], [2.93, 6.57, 0.84], [1.7, 5.84, 2.91], [0.44, 8.03, 2.89], [2.96, 8.04, 2.88], [4.22, 5.83, 2.89], [2.97, 5.11, 4.96], [1.71, 7.31, 4.95], [4.23, 7.3, 4.96], [5.5, 5.11, 4.96], [4.24, 4.37, 7.01], [2.97, 6.56, 7.03], [5.5, 6.56, 7.01], [6.77, 4.39, 7.03], [3.0, 8.01, 9.1], [4.27, 5.83, 9.08], [1.73, 5.86, 9.15], [0.47, 8.05, 9.09], [5.57, 5.12, 11.24], [3.03, 5.18, 11.21], [1.65, 7.29, 11.21], [0.34, 3.52, 9.19]], "top_of_the_easiest_route_A": [[-1.68, 2.92, 19.83], [3.37, 0.01, 19.83], [0.84, 1.46, 19.83], [1.68, 2.92, 20.98], [1.68, 0.0, 21.09], [-0.84, 1.46, 21.1], [-4.21, 7.3, 19.83], [0.84, 4.39, 19.83], [-1.69, 5.84, 19.83], [-0.84, 7.3, 20.98], [-0.84, 4.38, 21.09], [-3.37, 5.84, 21.1], [0.85, 7.3, 19.83], [5.9, 4.39, 19.83], [3.37, 5.84, 19.83], [4.21, 7.3, 20.98], [4.21, 4.38, 21.09], [1.68, 5.84, 21.1], [1.68, 2.92, 22.86], [2.97, 0.68, 22.65], [0.45, 0.78, 22.65], [-0.9, 2.92, 22.65], [-0.84, 7.3, 22.86], [0.45, 5.06, 22.65], [-2.08, 5.16, 22.65], [-3.43, 7.3, 22.65], [4.21, 7.3, 22.86], [5.5, 5.06, 22.65], [2.98, 5.16, 22.65], [1.63, 7.3, 22.65], [1.66, 2.89, 12.83], [1.67, -0.04, 12.86], [-0.84, 1.5, 12.75], [-1.69, 2.92, 14.02], [3.37, 0.02, 14.01], [0.84, 1.44, 14.02], [1.69, 2.92, 15.51], [1.68, -0.0, 15.53], [-0.84, 1.46, 15.5], [3.37, 2.92, 16.92], [3.37, -0.0, 16.93], [0.84, 1.46, 16.93], [1.68, 2.92, 18.34], [1.68, 0.0, 18.35], [-0.84, 1.46, 18.34], [-0.84, 7.3, 12.87], [-0.84, 4.38, 12.76], [-3.32, 5.86, 12.83], [-4.23, 7.3, 14.0], [0.85, 4.37, 14.0], [-1.68, 5.83, 14.03], [-0.84, 7.3, 15.51], [-0.84, 4.38, 15.51], [-3.37, 5.84, 15.52], [0.84, 7.3, 16.93], [0.84, 4.38, 16.92], [-1.69, 5.84, 16.93], [-0.84, 7.3, 18.34], [-0.84, 4.38, 18.34], [-3.37, 5.84, 18.34], [4.2, 7.31, 12.86], [4.2, 4.38, 12.73], [1.68, 5.82, 12.77], [0.84, 7.29, 14.02], [5.9, 4.39, 14.0], [3.37, 5.84, 14.01], [4.22, 7.29, 15.51], [4.21, 4.38, 15.5], [1.69, 5.83, 15.51], [5.9, 7.3, 16.92], [5.9, 4.38, 16.92], [3.37, 5.84, 16.92], [4.21, 7.3, 18.34], [4.21, 4.38, 18.34], [1.68, 5.84, 18.34], [2.95, 2.18, 0.83], [4.23, 0.03, 0.83], [1.68, 0.01, 0.77], [0.39, 2.21, 0.84], [-0.86, 1.48, 2.9], [-2.11, 3.67, 2.87], [0.41, 3.68, 2.88], [1.68, 1.47, 2.87], [0.41, 0.76, 4.92], [-0.86, 2.96, 4.95], [1.68, 2.95, 4.93], [2.95, 0.76, 4.91], [1.67, 0.03, 6.92], [0.37, 2.25, 6.98], [2.96, 2.24, 6.95], [4.22, 0.04, 6.96], [0.4, 3.66, 9.17], [1.61, 1.55, 8.88], [-0.84, 1.5, 9.18], [-2.1, 3.7, 9.05], [0.93, 1.71, 11.3], [-1.08, 3.0, 11.21], [0.43, 6.56, 0.84], [1.7, 4.4, 0.84], [-0.85, 4.39, 0.77], [-2.13, 6.58, 0.84], [-3.37, 5.86, 2.89], [-4.63, 8.04, 2.88], [-2.11, 8.05, 2.88], [-0.84, 5.85, 2.88], [-2.1, 5.14, 4.93], [-3.36, 7.33, 4.93], [-0.83, 7.34, 4.95], [0.42, 5.13, 4.97], [-0.85, 4.42, 7.02], [-2.07, 6.61, 6.99], [0.45, 6.6, 7.02], [1.66, 4.39, 7.07], [-2.12, 8.08, 9.09], [-0.8, 5.85, 9.09], [-3.29, 5.94, 8.99], [-4.65, 8.11, 9.11], [-0.84, 7.34, 10.99], [0.5, 4.99, 11.24], [-2.08, 5.24, 11.22], [-3.52, 7.28, 11.23], [5.48, 6.56, 0.84], [6.76, 4.41, 0.84], [4.21, 4.39, 0.77], [2.92, 6.58, 0.84], [1.68, 5.85, 2.9], [0.43, 8.05, 2.87], [2.94, 8.05, 2.86], [4.2, 5.84, 2.88], [2.94, 5.11, 4.96], [1.69, 7.32, 4.92], [4.2, 7.32, 4.92], [5.47, 5.14, 4.96], [4.21, 4.4, 7.02], [2.94, 6.56, 6.99], [5.46, 6.6, 7.02], [6.74, 4.44, 7.03], [2.9, 7.99, 8.93], [4.23, 5.86, 9.1], [1.67, 5.87, 9.19], [0.4, 8.08, 9.05], [4.08, 7.42, 10.98], [5.55, 5.1, 11.22], [2.99, 5.2, 11.22], [1.58, 7.42, 11.24], [2.86, 0.82, 10.52]]}, "run_times": ["search for forms and paths on the learned potential PET-MAD, 17 runs (107 to 147 atoms): 2 to 5,277 s each on 8 vCPUs (AMD EPYC, Intel Xeon).", "search for forms and paths on the learned potential PET-MAD, 2 runs (146 to 148 atoms): 1,322 to 4,160 s each on 16 vCPUs (AMD EPYC).", "r²SCAN relaxations of forms, paths and saddles in the DFT code, in which at least one calculation stopped for want of memory, 12 runs: 501 to 2,164 s each on 8 vCPUs (AMD EPYC, Intel Xeon).", "r²SCAN relaxations of forms, paths and saddles in the DFT code, 12 runs (146 to 147 atoms): 621 to 3,063 s each on 16 vCPUs (AMD EPYC, Intel Xeon).", "r²SCAN relaxations of forms, paths and saddles in the DFT code, 19 runs (107 to 147 atoms): 167 to 1,576 s each on 8 vCPUs (AMD EPYC, Intel Xeon).", "r²SCAN single point, with a search for lower electronic states, in the DFT code, 14 runs (107 to 147 atoms): 39 to 126 s each on one H100.", "PBEsol stresses of the perfect crystal, for its lattice, in the DFT code (1 atoms): 4 s on 16 vCPUs (AMD EPYC).", "PBEsol single point, with a search for lower electronic states, in the DFT code, 8 runs (107 to 147 atoms): 26 to 36 s each on one H100.", "RPBE stresses of the perfect crystal, for its lattice, in the DFT code (1 atoms): 5 s on 16 vCPUs (AMD EPYC).", "RPBE single point, with a search for lower electronic states, in the DFT code, 8 runs (107 to 147 atoms): 26 to 44 s each on one H100.", "r²SCAN single point, with a search for lower electronic states, in the DFT code (147 atoms): 881 s on 16 vCPUs (AMD EPYC).", "PBEsol single point, with a search for lower electronic states, in the DFT code (147 atoms): 477 s on 16 vCPUs (AMD EPYC).", "RPBE single point, with a search for lower electronic states, in the DFT code (147 atoms): 590 s on 16 vCPUs (AMD EPYC)."]}